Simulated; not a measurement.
{"formula": "Ca4MgB3N6", "space_group": "Im-3m", "property": "orbital make-up of the electronic states", "method": {"name": "r²SCAN, with Löwdin's projections of the states", "program": "our DFT code", "known_error": "In our tests on 61 crystals, our DFT code and VASP agreed within 0.05 eV on a centre and 1 point on a share nine times in ten, but another choice of orbitals often changes a share by 10 to 60% of itself, and typically moves a centre by 0.1 eV, or by 0.3 for an early metal's d and 0.7 for a metal's p."}, "notes": ["Our DFT code projects the states on free atoms' orbitals, made orthogonal by Löwdin's method, and our own script averages over energy, so counts and shares are approximate.", "A shell's centre is the mean energy of the middle 80% of its filled states, over all its element's atoms, and its marks are the means around their 10% and 90% points. Its count includes its share of the bonds, so a formally empty shell has one too.", "What a shell has below the lowest energy that is counted, as in the 2s bands of N, O and F, is left out, so its count can be short.", "Energies are from the Fermi level, and states are counted down to −12 eV. A shell may have gaps between its marks, so its centre is a mean and needn't be a level. Weight in a distant band can pull a mark far out, and the centre too.", "Densities of states are of both spins, and are converged to about 5%, except beside narrow peaks and in dips. Those at the Fermi level are averaged over about 0.1 eV, so beside a steep edge they take in its tail.", "The rest of the states lies in shells that aren't named, such as most elements' outer s, or in no orbital, as between the atoms. Most metals' empty p shells aren't projected on, so their neighbours' counts and shares take in part of that weight.", "The empty d shell of Ca is projected on for the shares, and not for the counts.", "The d shell of Ca is wide enough to take in part of the neighbours' states, so its weight at the Fermi level can be too high."], "structure": {"cell": {"a": 7.111}, "sites": [["Ca", "8c", 0.25, 0.25, 0.25], ["Mg", "2a", 0, 0, 0], ["B", "6b", 0, 0.5, 0.5], ["N", "12e", 0.3109, 0, 0]], "relaxed_in": "r²SCAN", "starting_structure": "a guess, made by putting other elements into another crystal's structure, and relaxing or resizing it with learned potentials"}, "values": {"filled_shells": {"B 2p": {"electrons_per_atom": 1.5, "centre_eV": -7.28, "lower_mark_eV": -8.2, "upper_mark_eV": -6.3}, "N 2p": {"electrons_per_atom": 4.5, "centre_eV": -6.57, "lower_mark_eV": -8.8, "upper_mark_eV": -4.7}}, "states_at_the_fermi_level_per_eV_per_atom": 0.57, "mean_states_per_eV_per_atom_in_ranges_from_the_fermi_level": {"−1.5 to 0 eV": 0.049, "−0.3 to 0 eV": 0.18, "0 to 0.3 eV": 0.8, "0 to 1.5 eV": 0.61}, "shares_at_the_fermi_level_percent": {"Ca 3d": 64, "B 2p": 12, "N 2p": 12, "the rest": 12}, "states_at_the_fermi_level_per_eV_per_atom_of_its_element": {"Ca 3d": 1.28, "B 2p": 0.32, "N 2p": 0.16}}, "ground_state": {"method": "r²SCAN", "program": "our DFT code", "energy_above_hull_meV_per_atom": 33, "magnetic_order": "none"}, "notes_on_the_results": {"notes": ["Within 1.5 eV of the Fermi level the density of states, per eV and atom and averaged over about 0.1 eV, is highest (0.93) at +0.10 eV. It stays above half of that from −0.03 to +1.33 eV. Unaveraged, it is under 0.002, as in a gap or a very light band, from about −3.98 to −1.13 eV.", "The remaining notes are on the crystal's structure and ground state.", "The ground state's Fermi level lies about 1.1 eV above a gap of about 2.9 eV, with 1 electron between them for every 14 atoms."]}, "run_times": {"this_property": ["Our DFT code, r²SCAN single point with density of states, 2 runs (14 atoms, 7×7×7 k-mesh, 13×13×13 k-mesh for the density of states): 7 to 11 s each on 16 vCPUs (AMD EPYC).", "Of these, the runs added for the analysis of the shells (methods run: r²SCAN) used 2.9 vCPU-minutes.", "Of these, the runs added for the analysis of the Fermi level (methods run: r²SCAN) used 1.9 vCPU-minutes.", "A calculation may also rest on runs that weren't added for it."]}}